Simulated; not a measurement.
{"subject": "Segregation of Ge to the Σ3 (111)[1-10] symmetric tilt boundary of Rh (fcc)", "series": ["Guests at the Σ3 (111)[1-10] symmetric tilt boundary of Rh (fcc), in which the guest changes", "Ge at the grain boundaries of Rh (fcc), in which the boundary changes", "Ge at the Σ3 (111)[1-10] symmetric tilt boundary of fcc metals, in which the host changes"], "method": "Plane-wave PAW r²SCAN, at a cutoff of 450 eV, with no spin–orbit coupling, zero-point energy or entropy. The periodic cell has 144 sites and one guest for every 0.75 nm² of the boundary, 9.3 Å from its images. Its size is fixed, and its second boundary, whose atoms are held, is 13.2 Å away. The learned potential PET-MAD proposed forms at the boundary from 15 starts. r²SCAN relaxed 2 of those forms, mostly the likeliest to be lowest. The perfect crystal, in a cell of 108 sites, was searched likewise. The starts had the guest both on sites and in holes, and an atom that it replaces goes to the perfect crystal. A guest beside a vacancy wasn't tried, and a large one may lie lower there. Relaxations ran to 0.015 eV/Å, looser than the program's default, on 6 k-points with a Gaussian smearing of 0.25 eV. Each energy is a single point on 30 k-points, at a smearing of 0.15 eV, with a search for lower electronic states, extrapolated to no smearing. In those the program solves a few k-points and interpolates to the rest, which isn't its default, and the search's trials take a coarser mesh. The other cells' meshes are about as dense. The other methods are such single points on r²SCAN's lowest structures, scaled to their own volume of Rh: PBEsol (360 eV, lengths × 0.9943) and RPBE (360 eV, lengths × 1.0142). Neighbours are an element's atoms up to 1.25 times as far as its nearest. A segregation energy is a form's energy less that of the guest's lowest form in the perfect crystal, so a negative one means that the boundary binds it. Whether the guest would dissolve or precipitate isn't tested.", "known_errors": "In our tests on 14 cases in metals, twice the area moved the lowest segregation energy by 0.04 eV on average (6% of the mean size, and at most 0.20 eV), and the change in the work of separation by 0.05 eV on average (5% of the mean size, and at most 0.39 eV). Harder searches on other potentials found a form over 0.05 eV lower, in the bulk or at the boundary, in none of 40 random cases, and on the faces in 1 of 40.", "lab_check": "This sort missed its lab check, of segregation energies in metals. Differences between guests' enthalpies in one metal were off by 0.43 eV, or 139% of their measured size. The median of three of our higher-energy boundaries stood for a polycrystal. Ours is the lowest site's energy at 0 K, while a measurement is made hot, and averages over many sites.", "clean_boundary": {"method": "r²SCAN", "crystal": "fcc", "sigma": 3, "disorientation_deg": 60.0, "energy_J_m2": 0.133, "excess_volume_A": 0.0, "work_of_separation_J_m2": 4.39, "roomiest_hole_radius_A": 1.9, "roomiest_hole_radius_in_the_bulk_A": 1.9, "repeat_in_coincidence_cells": 1, "found_by": "A search of 3,485 trials on interatomic potentials, ranked by the learned PET-MAD, varied the grains' slide, the boundary's number of atoms and its repeat, at the crystal's composition. r²SCAN relaxed the lowest candidates, and this is the lowest of those that ended soundly, or the simplest that ties with it."}, "in_the_perfect_crystal": [{"form": "in place of Rh", "r²SCAN": {"site_without_the_guest": {"neighbours": "12 Rh at a mean 2.69 Å", "Voronoi_volume_A3": 13.7}, "guest_to_neighbours_A": {"Rh": [2.68, 2.68, 2.68, 2.68, 2.68, 2.68, 2.68, 2.68, 2.68, 2.68, 2.68, 2.69]}, "guest_Voronoi_volume_A3": 13.7, "largest_move_of_the_host_A": 0.01, "guest_Bader_charge_e": 0.46}}], "at_the_boundary": [{"form": "in place of Rh, 2.2 Å from the plane", "such_places_per_nm2": 31.98, "r²SCAN": {"site_without_the_guest": {"neighbours": "12 Rh at a mean 2.69 Å", "Voronoi_volume_A3": 13.7}, "guest_to_neighbours_A": {"Rh": [2.67, 2.68, 2.68, 2.68, 2.68, 2.68, 2.68, 2.68, 2.68, 2.69, 2.69, 2.69]}, "guest_Voronoi_volume_A3": 13.6, "largest_move_of_the_host_A": 0.02, "guest_Bader_charge_e": 0.48, "segregation_energy_eV": -0.06}}, {"form": "in place of Rh, on the plane", "such_places_per_nm2": 15.99, "r²SCAN": {"site_without_the_guest": {"neighbours": "12 Rh at a mean 2.69 Å", "Voronoi_volume_A3": 13.8}, "guest_to_neighbours_A": {"Rh": [2.68, 2.68, 2.68, 2.68, 2.68, 2.68, 2.68, 2.68, 2.68, 2.68, 2.69, 2.69]}, "guest_Voronoi_volume_A3": 13.7, "largest_move_of_the_host_A": 0.02, "guest_Bader_charge_e": 0.45, "segregation_energy_eV": -0.05}}], "lowest_form": {"segregation_energy_eV": {"r²SCAN": -0.06, "PBEsol": -0.05, "RPBE": -0.05}, "agreement": "In r²SCAN the boundary binds the guest. In PBEsol and RPBE the value is within 0.05 eV of zero. They span 0.01 eV, or 17% of the largest."}, "cohesion": {"method": "The cell is parted at the weakest cut that was found for the clean boundary (others may be as weak) by 13 Å of vacuum, with a dipole correction, and relaxed. The change in the work of separation is the guest's energy on the faces less that in its lowest form at the boundary (Rice and Wang's measure), so a positive one strengthens it and a negative one embrittles it. This is ideal brittle parting, with no plasticity, and it matters only as far as the guest gathers there. r²SCAN relaxed 3 of the potential's forms on the faces.", "lab_check": "This sort passed its lab check, of the sign of a guest's effect on cohesion in metals. Most of those measurements are loose, and the size of the change is unchecked.", "doubts": ["Some of these results are doubtful; see the notes after them."], "with_the_guest_in_its_lowest_form_on_or_just_under_either_face": {"form": "in place of Rh, in the outermost plane of a face", "r²SCAN": {"site_without_the_guest": {"neighbours": "9 Rh at a mean 2.68 Å"}, "guest_to_neighbours_A": {"Rh": [2.67, 2.67, 2.67, 2.68, 2.68, 2.68, 2.68, 2.68, 2.68]}, "largest_move_of_the_host_A": 0.03, "guest_Bader_charge_e": 0.31, "change_in_work_function_eV": -0.06, "segregation_energy_eV": -0.91}, "change_in_work_of_separation_eV_per_guest": {"r²SCAN": -0.86, "PBEsol": -0.9, "RPBE": -0.78}, "at_this_coverage": {"r²SCAN": {"J_m2": -0.18, "percent_of_the_clean_work": -4.2}}, "agreement": "The methods agree on the sign. In r²SCAN, PBEsol and RPBE it lowers the work of separation of the boundary. They span 0.12 eV, or 13% of the largest."}, "with_the_guest_left_where_that_cut_finds_it": "the same form", "notes_on_the_results": {"doubts": ["In r²SCAN, on the faces, the cell without the guest is magnetic, which may be an artefact."]}}, "structure": {"about": "The lowest form at the boundary, relaxed in r²SCAN, in Å, from the guest outwards. The boundary is normal to z.", "cell": [[8.062, 4.655, 0.0], [-8.062, 4.655, 0.0], [0.0, 0.0, 26.337]], "atoms": "Ge 0.00 0.00 0.00; Rh -1.34 -2.32 -0.01; Rh -2.68 0.00 -0.01; Rh 1.34 -2.32 -0.01; Rh -1.34 2.32 -0.01; Rh 2.68 0.00 -0.01; Rh 1.34 2.32 -0.01; Rh 1.34 -0.77 2.19; Rh 0.00 1.55 2.19; Rh -1.34 -0.78 2.19; Rh -1.34 0.78 -2.20; Rh 0.00 -1.55 -2.20; Rh 1.35 0.78 -2.20; Rh -2.69 -1.55 -2.20; Rh 0.00 -3.11 2.19; Rh -2.69 1.55 2.19; Rh 0.00 3.11 -2.20; Rh 2.69 -1.55 -2.20; Rh 2.69 1.55 2.19; Rh 0.00 0.00 4.38; Rh -2.69 -3.10 2.19; Rh 0.00 -4.65 -0.01; Rh 2.69 -3.10 2.19; Rh -4.03 -0.78 2.19; Rh -4.03 2.33 -0.01; Rh 4.03 -0.78 2.19; Rh -1.34 3.88 2.19; Rh -4.03 -2.33 -0.01; Rh -4.03 0.78 -2.19; Rh 0.00 1.55 -4.39; Rh 4.04 0.78 -2.19; Rh -1.34 -0.78 -4.40; Rh 1.34 -0.78 -4.39; Rh -1.34 -2.33 4.39; Rh -2.68 0.00 4.39; Rh 1.34 -2.33 4.39; Rh -1.34 2.33 4.39; Rh 2.69 0.00 4.39; Rh 1.35 2.33 4.39; Rh -5.37 0.00 -0.01; Rh 5.38 0.00 -0.01; Rh -2.69 1.55 -4.40; Rh 0.00 -3.11 -4.40; Rh 2.69 1.55 -4.40; Rh -5.37 -1.55 -2.19; Rh 5.37 -1.55 -2.20; Rh -1.34 3.87 -4.39; Rh 1.35 3.87 -4.39; Rh -4.03 -0.77 -4.39; Rh -2.68 -3.10 -4.39; Rh 4.03 -0.77 -4.39; Rh 2.68 -3.10 -4.39; Rh -4.03 -2.33 4.40; Rh 4.03 -2.32 4.40; Rh 0.00 0.00 -6.59; Rh -1.34 0.78 6.58; Rh 0.00 -1.55 6.58; Rh 1.34 0.78 6.58; Rh -5.37 0.00 4.39; Rh 5.38 0.00 4.39; Rh -6.72 0.77 -2.20; Rh -6.72 -0.77 2.19; Rh 6.72 0.77 -2.19; Rh 1.34 2.33 -6.59; Rh -1.34 2.33 -6.59; Rh 2.69 0.00 -6.59; Rh -2.69 0.00 -6.59; Rh 1.34 -2.33 -6.59; Rh -1.34 -2.33 -6.59; Rh -2.69 -1.55 6.58; Rh 0.00 3.10 6.58; Rh 2.69 -1.55 6.58; Rh -4.03 0.78 6.58; Rh -1.34 -3.88 6.58; Rh -2.68 3.10 6.58; Rh 4.03 0.78 6.58; Rh 4.03 2.32 -6.58; Rh -4.03 2.32 -6.58; Rh 5.38 0.00 -6.59; Rh -5.38 0.00 -6.59; Rh -5.37 -1.55 6.58; Rh -1.34 -0.78 8.78; Rh 1.34 0.77 -8.78; Rh 0.00 1.55 8.78; Rh -1.34 0.77 -8.78; Rh 1.35 -0.78 8.78; Rh 0.00 -1.56 -8.78; Rh -8.06 0.00 4.40; Rh 0.00 3.10 -8.78; Rh -2.69 1.55 8.78; Rh 0.00 -3.10 8.78; Rh 2.69 1.55 8.78; Rh 2.69 -1.56 -8.78; Rh -2.69 -1.56 -8.78; Rh -6.72 0.78 6.58; Rh -1.34 3.88 8.78; Rh -4.03 -0.78 8.78; Rh -2.69 -3.10 8.78; Rh 2.69 3.10 -8.78; Rh -2.69 3.10 -8.78; Rh 4.03 -0.78 8.78; Rh 4.03 0.77 -8.78; Rh -4.03 0.77 -8.78; Rh -5.37 1.55 8.78; Rh 8.06 0.00 -6.58; Rh 0.00 0.00 10.97; Rh -6.72 -0.78 8.78; Rh 6.72 0.77 -8.78; Rh -6.72 0.77 -8.78; Rh 0.00 1.54 -10.98; Rh 1.34 -0.78 -10.98; Rh -1.35 -0.78 -10.98; Rh 1.35 2.33 10.97; Rh -1.34 2.33 10.97; Rh -2.69 0.00 10.97; Rh 2.69 0.00 10.97; Rh -1.34 -2.33 10.97; Rh 1.34 -2.33 10.97; Rh 2.69 1.54 -10.98; Rh -2.69 1.54 -10.98; Rh 0.00 -3.11 -10.98; Rh 1.34 3.87 -10.98; Rh -1.35 3.87 -10.98; Rh 4.03 -0.78 -10.98; Rh -4.03 -0.78 -10.98; Rh -4.03 2.33 10.97; Rh 0.00 4.65 10.97; Rh 4.03 2.33 10.97; Rh -5.37 0.00 10.97; Rh 5.38 0.00 10.97; Rh 5.37 1.54 -10.98; Rh -5.38 1.54 -10.98; Rh 1.34 0.77 13.16; Rh -1.34 0.77 13.16; Rh 0.00 -1.56 13.16; Rh 0.00 3.10 13.16; Rh 2.69 -1.56 13.16; Rh -2.69 -1.56 13.16; Rh -2.69 3.10 13.16; Rh 2.69 3.10 13.16; Rh 4.03 0.77 13.16; Rh -4.03 0.77 13.16; Rh 6.72 0.77 13.16; Rh -6.72 0.77 13.16"}, "run_times": ["relaxations with the learned potential PET-MAD, which propose the guest's sites, 3 runs (108 to 144 atoms): 104 to 168 s each on 16 vCPUs (AMD EPYC).", "r²SCAN relaxation, 7 runs (108 to 144 atoms): 100 to 532 s each on 8 vCPUs (AMD EPYC, AMD EPYC 9755, Intel Xeon 6975P-C).", "r²SCAN single point, with a search for lower electronic states, in the DFT code, 2 runs (108 to 144 atoms): 33 to 108 s each on one H200.", "r²SCAN single point, with a search for lower electronic states, in the DFT code (108 atoms): 506 s on 16 vCPUs (AMD EPYC 9755).", "PBEsol stresses of the perfect crystal, for its lattice, in the DFT code (1 atoms): 6 s on 16 vCPUs (AMD EPYC).", "PBEsol single point, with a search for lower electronic states, in the DFT code, 2 runs (108 atoms): 144 to 230 s each on 8 vCPUs (AMD EPYC, AMD EPYC 9755).", "RPBE stresses of the perfect crystal, for its lattice, in the DFT code (1 atoms): 5 s on 16 vCPUs (AMD EPYC).", "RPBE single point, with a search for lower electronic states, in the DFT code, 2 runs (108 atoms): 247 to 458 s each on 8 vCPUs (AMD EPYC, AMD EPYC 9755).", "r²SCAN single point, with a search for lower electronic states, in the DFT code, 4 runs (144 atoms): 60 to 183 s each on one H100.", "PBEsol single point, with a search for lower electronic states, in the DFT code, 2 runs (144 atoms): 26 to 30 s each on one H100.", "PBEsol single point, with a search for lower electronic states, in the DFT code, 2 runs (144 atoms): 31 to 54 s each on one H200.", "RPBE single point, with a search for lower electronic states, in the DFT code, 2 runs (144 atoms): 33 to 35 s each on one H100.", "RPBE single point, with a search for lower electronic states, in the DFT code, 2 runs (144 atoms): 31 to 49 s each on one H200.", "r²SCAN relaxation (144 atoms): 736 s on 16 vCPUs (AMD EPYC).", "r²SCAN relaxation, 4 runs (144 to 145 atoms): 33 to 44 s each on one H100."]}